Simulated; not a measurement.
{"title": "Ordered monolayers of R–SH (R = undecyl) on bare AlN(10-10)", "method": "Plane-wave PAW DFT in VASP 6.6.1, at 0 K with no vibrations. rev-vdW-DF2 relaxed the structures, and r²SCAN+rVV10, optB88-vdW and BEEF-vdW are single points on those. The three vdW-DFs use VASP's recommended PAW datasets at 500 eV, and r²SCAN+rVV10 harder ones at 600 eV. The single points have real-space projectors, a dipole correction and on a metal a finer mesh of k-points than the relaxations. Smearing is Gaussian, of 0.15 eV on a metal and otherwise 0.03, and energies are extrapolated to none. At each density, rigid molecules with extended chains were packed from random starts, the learned potential PET-MAD-S with D3 relaxed and varied the best of those, and DFT relaxed the lowest few. The free molecule is the lowest of up to four conformers, with its chain extended. A second search on the potential began from the lowest arrangements of the heads and their protons that it had found with ethyl tails.", "known_errors": "This kind of calculation missed our marks against measured monolayers, each of which was compared at its measured density, or else at the one with the lowest energy per molecule. For 33 layers the change of work function was off by 0.5 to 0.6 eV (69 to 87%, by the functional), mostly too negative, which is about as poor as guessing one value. Only 8 of those were measured from a clean face, and there rev-vdW-DF2 was off by 0.4 eV (56%). The tilts of 22 were off by 23° (109%), mostly too large. The thicknesses of 13 were off by 18%, and the densities of 18 by 19%, both mostly too small. The energies are unchecked. A second, harder search of 55 random layers found a packing over 0.1 eV lower for 3 of them, by up to 0.3 eV (16%). It moved their changes of work function, which depend strongly on the packing, by about 0.14 eV (12%) on average, and by up to 1.6 eV. Finer k-points moved 16 layers' energies by at most 0.02 eV (0.3% on average). The layer is a perfect crystal with at most three molecules in its cell, on a flat face. So small a cell can space the heads unevenly, which overstates a layer's crowding. A real layer has disordered chains, domains and pinholes, and may rebuild the face, as thiolates do on Cu, Ag and Au by binding adatoms. The search started from the stated form of the head, with acidic protons free to move, so another form may be lower. No barrier to forming the layer, or to its falling apart, was calculated. The energies leave out the entropy that a gas loses on binding, and any solvent, so they don't by themselves say which density forms. ", "face": {"name": "bare AlN(10-10)", "made": "The slab was cut from the bulk crystal, with 4 bilayers and a bare, relaxed back. The lowest 2 are held. It keeps the lattice constants of r²SCAN+rVV10, and was relaxed again in each layer's own cell."}, "molecule": {"formula": "C₁₁H₂₄S", "smiles": "SCCCCCCCCCCC", "R": "undecyl"}, "equation": "R–SH → RS* + H*", "notation": "* marks what is on the face, and a negative energy is downhill from the clean face and the gas. The H* is on one of the face's anions. A tilt is from the face's normal, and the thickness runs from the clean face's highest atom to each molecule's highest, both other than H, and is averaged over the cell's molecules. The change of work function is that of the vacuum level over the face, against that under the slab. It leaves out band bending.", "layers": [{"molecules_per_nm²": 4.32, "area_per_molecule_Å²": 23.2, "molecules_in_the_cell": 2, "k_points": "2×3", "energy_of_the_equation_per_molecule_eV": {"rev-vdW-DF2": -3.81, "r²SCAN+rVV10": -3.99, "optB88-vdW": -4.24, "BEEF-vdW": -3.36}, "energy_per_area_in_rev-vdW-DF2_eV_per_nm²": -16.4, "change_of_work_function_eV": {"rev-vdW-DF2": -0.47, "r²SCAN+rVV10": -0.42, "optB88-vdW": -0.46, "BEEF-vdW": -0.34}, "tilt_of_each_tail_degrees": [43, 42], "thickness_Å": 12.6, "gauche_bonds_within_the_cell's_tails": 0, "each_molecule's_bonds_to_the_face_Å": ["S–Al 2.26", "S–Al 2.46, S–Al 2.47"], "packings_relaxed_with_the_potential": 439, "DFT's_other_packings_above_it_eV_per_molecule": [0.02, 0.11]}, {"molecules_per_nm²": 3.24, "area_per_molecule_Å²": 30.9, "molecules_in_the_cell": 1, "k_points": "3×3", "energy_of_the_equation_per_molecule_eV": {"rev-vdW-DF2": -3.87, "r²SCAN+rVV10": -4.0, "optB88-vdW": -4.25, "BEEF-vdW": -3.57}, "energy_per_area_in_rev-vdW-DF2_eV_per_nm²": -12.5, "change_of_work_function_eV": {"rev-vdW-DF2": -0.86, "r²SCAN+rVV10": -0.83, "optB88-vdW": -0.85, "BEEF-vdW": -0.76}, "tilt_of_each_tail_degrees": [52], "thickness_Å": 10.9, "gauche_bonds_within_the_cell's_tails": 0, "each_molecule's_bonds_to_the_face_Å": ["S–Al 2.47, S–Al 2.47"], "packings_relaxed_with_the_potential": 213, "DFT's_other_packings_above_it_eV_per_molecule": [0.05, 0.15, 0.19]}, {"molecules_per_nm²": 2.59, "area_per_molecule_Å²": 38.6, "molecules_in_the_cell": 2, "k_points": "2×3", "energy_of_the_equation_per_molecule_eV": {"rev-vdW-DF2": -3.85, "r²SCAN+rVV10": -4.02, "optB88-vdW": -4.23, "BEEF-vdW": -3.39}, "energy_per_area_in_rev-vdW-DF2_eV_per_nm²": -10.0, "change_of_work_function_eV": {"rev-vdW-DF2": -0.84, "r²SCAN+rVV10": -0.81, "optB88-vdW": -0.83, "BEEF-vdW": -0.76}, "tilt_of_each_tail_degrees": [64, 64], "thickness_Å": 8.3, "gauche_bonds_within_the_cell's_tails": 2, "each_molecule's_bonds_to_the_face_Å": ["S–Al 2.45, S–Al 2.51", "S–Al 2.44, S–Al 2.51"], "packings_relaxed_with_the_potential": 452, "DFT's_other_packings_above_it_eV_per_molecule": [0.0, 0.0, 0.07]}], "between_the_densities": {"molecules_per_nm²_with_the_lowest_energy_per_molecule": {"rev-vdW-DF2": 3.24, "r²SCAN+rVV10": 2.59, "optB88-vdW": 3.24, "BEEF-vdW": 3.24}, "one_density_is_within_0.05_eV_of_the_lowest_in_every_method": true, "energy_of_each_added_molecule_eV": {"from 2.59 to 3.24 per nm²": {"rev-vdW-DF2": -4.0, "r²SCAN+rVV10": -3.9, "optB88-vdW": -4.3, "BEEF-vdW": -4.3}, "from 3.24 to 4.32 per nm²": {"rev-vdW-DF2": -3.6, "r²SCAN+rVV10": -4.0, "optB88-vdW": -4.2, "BEEF-vdW": -2.7}}, "note": "An added molecule's energy is a small difference between two layers, which magnifies their errors several times."}, "structure_of_one_layer": {"molecules_per_nm²": 4.32, "cell_Å": [[-7.818, 1.462, 0.0], [-0.395, -5.849, 0.0], [0.0, 0.0, 42.0]], "atoms_Å": ["Al -1.43 -0.61 1.20 held", "N -2.65 -4.92 1.00 held", "Al -1.56 -3.67 1.76 held", "N -2.45 -2.00 1.84 held", "Al -0.40 -5.83 3.68 held", "N -1.29 -4.17 3.64 held", "Al -0.20 -2.92 4.51 held", "N -1.09 -1.24 4.53 held", "Al -6.85 -3.64 6.35", "N -7.76 -1.97 6.33", "Al -1.56 -3.65 7.27", "N -2.46 -1.97 7.27", "Al -7.78 1.50 9.07", "N -1.29 -4.14 9.13", "Al -0.08 -2.91 9.95", "N -3.84 -2.71 9.91", "Al -6.91 -3.54 1.20 held", "N -7.73 -1.99 1.00 held", "Al -6.64 -0.75 1.76 held", "N -7.53 0.93 1.84 held", "Al -5.49 -2.90 3.68 held", "N -6.37 -1.24 3.64 held", "Al -5.28 0.00 4.51 held", "N -6.57 -4.17 4.53 held", "Al -4.11 -2.19 6.34", "N -5.00 -0.51 6.32", "Al -6.66 -0.71 7.19", "N -7.57 0.97 7.24", "Al -5.52 -2.95 9.02", "N -6.35 -1.26 8.93", "Al -5.39 0.05 9.91", "N -1.07 -1.28 9.93", "Al -4.17 -2.07 1.20 held", "N -4.99 -0.53 1.00 held", "Al -3.90 0.72 1.76 held", "N -5.19 -3.46 1.84 held", "Al -2.75 -1.44 3.68 held", "N -3.64 0.22 3.64 held", "Al -2.94 -4.38 4.51 held", "N -3.83 -2.71 4.53 held", "Al -1.38 -0.72 6.35", "N -2.66 -4.89 6.35", "Al -4.32 -5.12 7.25", "N -5.19 -3.44 7.22", "Al -2.75 -1.44 9.06", "N -3.66 0.20 9.09", "Al -2.97 -4.39 9.99", "N -6.56 -4.15 9.89", "S -2.55 0.75 12.14", "C -2.43 2.30 13.14", "C -3.66 2.50 14.01", "C -3.55 3.74 14.90", "C -4.74 3.90 15.84", "C -4.63 5.12 16.75", "C -5.81 5.29 17.71", "C -5.65 6.48 18.65", "C -6.83 6.67 19.60", "C -6.64 7.85 20.56", "C -7.80 8.05 21.53", "C -7.58 9.21 22.49", "H -1.52 2.22 13.76", "H -2.29 3.17 12.48", "H -4.56 2.58 13.37", "H -3.80 1.60 14.65", "H -3.46 4.63 14.26", "H -2.62 3.69 15.49", "H -4.84 2.98 16.47", "H -5.67 3.96 15.25", "H -3.69 5.04 17.34", "H -4.52 6.03 16.13", "H -5.93 4.36 18.31", "H -6.74 5.39 17.12", "H -4.72 6.37 19.23", "H -5.52 7.40 18.05", "H -7.76 6.81 19.02", "H -6.97 5.74 20.19", "H -6.49 8.77 19.98", "H -5.70 7.70 21.14", "H -8.73 8.21 20.96", "H -7.96 7.12 22.11", "H -8.44 9.36 23.16", "H -6.69 9.05 23.12", "H -7.43 10.16 21.94", "S -6.37 -1.12 11.85", "C -6.65 0.35 12.93", "C -7.76 0.25 13.96", "C -7.70 1.49 14.87", "C -8.88 1.64 15.83", "C -8.74 2.85 16.74", "C -9.93 3.05 17.69", "C -9.76 4.25 18.62", "C -10.94 4.46 19.57", "C -10.74 5.63 20.53", "C -11.90 5.84 21.50", "C -11.67 7.00 22.46", "H -5.67 0.48 13.43", "H -6.79 1.22 12.28", "H -8.74 0.22 13.46", "H -7.67 -0.67 14.57", "H -7.63 2.39 14.23", "H -6.76 1.46 15.45", "H -8.98 0.72 16.45", "H -9.82 1.71 15.24", "H -7.81 2.76 17.33", "H -8.62 3.76 16.12", "H -10.07 2.14 18.30", "H -10.86 3.16 17.10", "H -8.83 4.14 19.20", "H -9.62 5.17 18.01", "H -11.87 4.60 18.99", "H -11.09 3.53 20.16", "H -10.59 6.56 19.94", "H -9.81 5.49 21.10", "H -12.83 6.00 20.93", "H -12.06 4.91 22.08", "H -12.54 7.15 23.13", "H -10.78 6.83 23.09", "H -11.51 7.94 21.91", "H -1.19 -0.92 10.89", "H -4.09 -2.42 10.87"]}, "run_times": ["rev-vdW-DF2 relaxation of a molecule in VASP, with the learned potential PET-MAD-S choosing the steps, 2 runs (36 atoms): 299 to 651 s each on 32 vCPUs (AMD EPYC).", "single points of a molecule in VASP, in rev-vdW-DF2, optB88-vdW, BEEF-vdW (36 atoms): 422 s on 32 vCPUs (AMD EPYC).", "single points of a molecule in VASP, in r²SCAN+rVV10 (36 atoms): 440 s on 32 vCPUs (AMD EPYC).", "search over packings with the learned potential PET-MAD-S and D3, 12 runs (66 to 152 atoms): 294 to 1,904 s each on 32 vCPUs (AMD EPYC, Intel Xeon).", "rev-vdW-DF2 relaxation in VASP, with the learned potential PET-MAD-S choosing the steps, 14 runs (68 to 152 atoms): 254 to 2,697 s each on 32 vCPUs (AMD EPYC, Intel Xeon).", "rev-vdW-DF2 relaxation in VASP, with the learned potential PET-MAD-S choosing the steps, 6 runs (32 to 48 atoms): 236 to 1,096 s each on 16 vCPUs (AMD EPYC).", "single points in VASP, in rev-vdW-DF2, optB88-vdW, BEEF-vdW, 4 runs (68 to 152 atoms): 298 to 999 s each on 32 vCPUs (AMD EPYC, Intel Xeon).", "single points in VASP, in r²SCAN+rVV10, 6 runs (32 to 152 atoms): 361 to 1,244 s each on 32 vCPUs (AMD EPYC).", "single points in VASP, in rev-vdW-DF2, with spin, 3 runs (68 to 152 atoms): 149 to 1,143 s each on 32 vCPUs (AMD EPYC, Intel Xeon).", "single points in VASP, in rev-vdW-DF2, optB88-vdW, BEEF-vdW, 2 runs (32 to 48 atoms): 265 to 610 s each on 16 vCPUs (AMD EPYC).", "search over packings with the learned potential PET-MAD-S and D3, 6 runs (41 to 68 atoms): 119 to 368 s each on 16 vCPUs (AMD EPYC, Intel Xeon)."]}